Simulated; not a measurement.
{"material": "P6₃mc MoN(10-11) on Fm-3m Mg₂Si(111)", "family": "metals on semiconductors and insulators", "design": {"substrate": "Mg2Si", "film": "MoN", "fit": 1}, "method": "One abrupt interface between two stoichiometric slabs in vacuum, at 0 K, with the film strained to the substrate. Indices are on the axes of each space group's standard setting. Each crystal was relaxed beforehand in r²SCAN+rVV10 in VASP. The learned potential PET-MAD ranked its faces and endings, and with D3 chose the arrangement, and but for magnetic metals and some other magnets set the film's thinning and inner displacements and each slab's far face, which DFT holds as they are. r²SCAN+rVV10 in our DFT code (PAW, 480 eV, dipole correction) relaxed up to 6 Å on each side of the interface, and the same atoms of each slab alone, for up to three pairs of endings. The values are those of the pair with the highest work of separation less the cost of its two cuts, which is the potential's less what the bare slabs gain in DFT. Band edges are those of the unstrained bulk crystals in HSE06, plus any spin–orbit shift from r²SCAN in VASP, lined up by the atoms' potentials in each slab's middle, and followed to the interface along any field there.", "check_against_measurements": {"summary": "The barriers were compared with published measurements on 249 pairs, whatever face was measured and with a pair's two barriers related by its measured gap, and were 0.45 eV off for electrons and 0.53 for holes (root mean square), with the largest misses on wide gaps. Their differences between two substrates under one metal beat predicting none, though for electrons only narrowly without the gaps of over 5 eV, but those between two metals on one substrate didn't: they were 0.44 eV off against 0.38, though 70% of those measured at 0.2 eV or more had the right sign. The works were compared with those of 62 pairs, mostly from liquid drops on ceramics or glass and then raised by 28% (the median by which the solid metals' calculated surface energies exceed their liquids' measured surface tensions), and were 0.76 J/m² too high on average, most of all on nitrides, SiC and diamond, and their differences were worse than predicting none (1.04 against 0.54 J/m²). The dipole is unchecked. Where two metals' barriers were calculated to differ by 0.65 eV or more, the measured difference was typically a third of that, so a ranking of metals is the calculation's, and may not hold in real contacts. The 25 electron barriers that were calculated at 0.6 eV or less, with 1.5 eV or more for holes, were 0.5 eV too low on average. About a fifth of the library was added after this comparison: most of its magnets, ordered alloys and semimetals, every crystal of over 24 atoms, and those with Pr, Nd or a noble gas. Eleven electron barriers with those metals, seven of them Cr's, were then 0.77 eV off, or 0.43 without Cr on BN, which was 2.2 eV too low. Three more were stopped unfinished.", "properties": {"electron barrier": {"bar": "missed, with an error in a change of substrate of 0.63 eV, against a bar of 0.40 and 1.31 for predicting no change", "least_change_taken_as_resolved": "0.65 eV"}, "hole barrier": {"bar": "missed, with an error in a change of substrate of 0.80 eV, against a bar of 0.40 and 1.71 for predicting no change", "least_change_taken_as_resolved": "0.8 eV"}}, "failed": {"a barrier's change between two metals on one substrate": "an error of 0.44 eV, against a bar of 0.40 and 0.38 for predicting no change", "work of separation": "an error in a change of 1.04 J/m², against a bar of 0.45 and 0.54 for predicting no change"}}, "known_limit": "Against measurements of liquid metals on crystals with a gap, this method's works of separation did worse than predicting no change. They are those of ideal, clean faces, and can be many times the measured ones, above all on diamond, SiC and nitrides. Our DFT code often warns that a k-mesh, which is shifted off Γ, lacks the crystal's symmetry. For 107 bulk crystals with that warning, the HSE06 gaps were within 0.1 eV of VASP's. Its effect on the slabs is untested.", "warnings": ["Nothing tests how far the two crystals would react in time, or whether this interface could be grown. Other faces, endings or oxygen contents can give very different values."], "caution": "Some of these results are doubtful; see the notes after them.", "substrate": {"formula": "Mg2Si", "space_group": "Fm-3m", "lattice_lengths_A": [6.322, 6.322, 6.322], "face": "(111)", "cells_in_the_ending": 1, "outer_planes_before_relaxing": "Mg, Si at 0.9 Å, Mg at 1.8 Å", "on_the_relaxed_bare_face": "each element's outermost atom lies at a depth of 0.0 Å for Mg and 0.7 Å for Si", "hse06_gap_eV": 0.54, "r2scan_rvv10_gap_without_spin_orbit_coupling_eV": 0.4, "spin_orbit_coupling_included": false, "bare_ionisation_energy_eV": 3.44, "bare_electron_affinity_eV": 2.9}, "film": {"formula": "MoN", "space_group": "P6_3mc", "lattice_lengths_A": [5.733, 5.733, 5.637], "face": "(10-11)", "cells_in_the_ending": 1, "outer_planes_before_relaxing": "N₂, Mo₄N at 0.5 Å, N at 0.7 Å, Mo₄N₂ at 2.1 Å", "on_the_relaxed_bare_face": "each element's outermost atom lies at a depth of 0.0 Å for N and 0.4 Å for Mo", "note": "The lattice lengths are the unstrained crystal's, and the bare levels the strained film's.", "bare_work_function_eV": 3.81}, "fit": "2 cells of MoN(10-11) on 5 of Mg₂Si(111), with [11-2-3] along [1-21], in 86.5 Å² and 233 atoms; the film is strained by +4.3% and −3.7% in the plane and −0.3% along its normal", "values": {"electron_barrier_eV": -0.04, "hole_barrier_eV": 0.57, "work_of_separation_J_per_m2": 1.69, "shortest_distance_across_A": 2.02, "interface_dipole_eV": 0.95}, "standard_errors": {"electron_barrier_eV": 0.2, "hole_barrier_eV": 0.2, "interface_dipole_eV": 0.2}, "definitions": {"electron_barrier_eV": "The substrate's conduction edge less the Fermi level.", "hole_barrier_eV": "The Fermi level less the substrate's valence edge.", "work_of_separation_J_per_m2": "The energy to part the interface into two relaxed slabs, with the film still strained.", "shortest_distance_across_A": "The shortest distance between an atom of the substrate and one of the film.", "interface_dipole_eV": "How far joining raises the film's levels against the substrate's, from where a common vacuum level puts them.", "standard_errors": "Rough allowances for tied endings, a field in a slab, charge in r²SCAN's bands or a semimetal's gap on the k-mesh. They aren't statistical, and leave out the method's own error."}, "search": ["the learned potential PET-MAD, with D3's dispersion, relaxed 32 placings, and has a work of separation of 1.78 J/m² for this one", "Mg₂Si ends, before relaxing and in one cell of its face, in Mg, Si at 0.9 Å, Mg at 1.8 Å", "MoN ends, before relaxing and in one cell of its face, in N₂, Mo₄N at 0.5 Å, N at 0.7 Å, Mo₄N₂ at 2.1 Å"], "other_endings": [], "bonding": "shortest distance across 2.02 Å (N–Mg, the film's atom first); contacts within 1.17 times their covalent radii and 0.7 Å of both atoms' shortest: N–Mg 5.8 per nm² at 2.02–2.33 Å, Mo–Si 6.9 per nm² at 2.67–3.08 Å, Mo–Mg 6.9 per nm² at 2.68–2.84 Å", "structure": {"cell_A": [[0.0, 7.743, 0.0], [-11.175, -3.871, 0.0], [0.0, 0.0, 51.84]], "symbols": "Mg Si Mg Mg Si Mg Mg Si Mg Mg Si Mg Mg Si Mg Mg Si Mg Mg Si Mg Mg Si Mg Mg Si Mg Mg Si Mg Mg Si Mg Mg Si Mg Mg Si Mg Mg Si Mg Mg Si Mg Mg Si Mg Mg Si Mg Mg Si Mg Mg Si Mg Mg Si Mg Mg Si Mg Mg Si Mg Mg Si Mg Mg Si Mg Mg Si Mg Mg Si Mg Mg Si Mg Mg Si Mg Mg Si Mg Mg Si Mg Mg Si Mg Mg Si Mg Mg Si Mg Mg Si Mg Mg Si Mg N N Mo Mo Mo Mo N N N N Mo Mo Mo Mo N N N N Mo Mo Mo Mo N N N N Mo Mo Mo Mo N N N N Mo Mo Mo Mo N N N N Mo Mo Mo Mo N N N N Mo Mo Mo Mo N N N N Mo Mo Mo Mo N N N N Mo Mo Mo Mo N N N N Mo Mo Mo Mo N N N N Mo Mo Mo Mo N N N N Mo Mo Mo Mo N N N N Mo Mo Mo Mo N N N N Mo Mo Mo Mo N N N N Mo Mo Mo Mo N N N N Mo Mo Mo Mo N N", "substrate_atoms": 105, "positions_from_the_learned_potential_A": [[-8.94, 2.58, 6.68], [-8.94, 0.0, 7.36], [-6.7, 1.29, 8.35], [-8.94, 0.0, 10.13], [-6.7, 1.29, 11.07], [-8.94, 2.58, 11.96], [-6.71, 1.29, 13.79], [-8.94, 2.58, 14.7], [-8.94, 0.0, 15.61], [-8.94, 2.58, 17.44], [-8.94, 0.0, 18.35], [-6.71, 1.29, 19.26], [-8.94, 0.0, 21.09], [-6.71, 1.29, 22.0], [-8.94, 2.58, 22.91], [-6.71, 1.29, 24.74], [-8.95, 2.57, 25.66], [-9.0, -0.0, 26.48], [-8.81, 2.51, 28.41], [-9.03, -0.18, 29.16], [-6.6, 0.77, 29.75], [-4.47, 2.58, 6.68], [-4.47, 0.0, 7.36], [-2.23, 1.29, 8.35], [-4.47, 0.0, 10.13], [-2.23, 1.29, 11.07], [-4.47, 2.58, 11.96], [-2.24, 1.29, 13.79], [-4.47, 2.58, 14.7], [-4.47, 0.0, 15.61], [-4.47, 2.58, 17.44], [-4.47, 0.0, 18.35], [-2.24, 1.29, 19.26], [-4.47, 0.0, 21.09], [-2.24, 1.29, 22.0], [-4.47, 2.58, 22.91], [-2.24, 1.29, 24.74], [-4.44, 2.6, 25.63], [-4.51, 0.07, 26.67], [-4.38, 2.81, 28.35], [-4.07, 0.47, 29.3], [-2.02, 1.87, 30.27], [-6.71, -1.29, 6.68], [-6.71, 3.87, 7.36], [-4.47, 5.16, 8.35], [-6.7, 3.87, 10.13], [-4.47, 5.16, 11.07], [-6.71, -1.29, 11.96], [-4.47, 5.16, 13.79], [-6.71, -1.29, 14.7], [-6.71, 3.87, 15.61], [-6.71, -1.29, 17.44], [-6.71, 3.87, 18.35], [-4.47, 5.16, 19.26], [-6.71, 3.87, 21.09], [-4.47, 5.16, 22.0], [-6.71, -1.29, 22.91], [-4.47, 5.16, 24.74], [-6.69, -1.31, 25.6], [-6.68, 3.74, 26.55], [-7.09, -1.59, 28.12], [-6.65, 3.73, 29.43], [-4.71, 5.74, 29.66], [-11.18, -1.29, 6.68], [-11.18, -3.87, 7.36], [-8.94, -2.58, 8.35], [-11.17, -3.87, 10.13], [-8.94, -2.58, 11.07], [-0.0, 2.58, 11.96], [-8.94, -2.58, 13.79], [0.0, 2.58, 14.7], [0.0, 0.0, 15.61], [0.0, 2.58, 17.44], [0.0, 0.0, 18.35], [-8.94, -2.58, 19.26], [0.0, 0.0, 21.09], [-8.94, -2.58, 22.0], [0.0, 2.58, 22.91], [-8.94, -2.58, 24.74], [-0.04, 2.56, 25.61], [-11.13, 3.84, 26.58], [-11.16, -1.33, 28.26], [-11.13, -3.8, 29.57], [-8.85, -2.74, 30.03], [-2.23, 6.45, 6.68], [-2.23, 3.87, 7.36], [-11.17, 1.29, 8.35], [-2.23, 3.87, 10.13], [-11.17, 1.29, 11.07], [-2.24, 6.45, 11.96], [-0.0, 5.16, 13.79], [-2.24, 6.45, 14.7], [-2.24, 3.87, 15.61], [-2.24, 6.45, 17.44], [-2.24, 3.87, 18.35], [-0.0, 5.16, 19.26], [-2.24, 3.87, 21.09], [0.0, 5.16, 22.0], [-2.24, 6.45, 22.91], [0.0, 5.16, 24.74], [-2.23, 6.5, 25.66], [-2.21, 3.96, 26.59], [-2.12, 6.71, 28.4], [-2.32, 4.24, 29.38], [-11.08, 1.35, 29.83], [-5.61, 0.22, 45.13], [-8.41, 1.22, 45.16], [-3.8, 1.04, 44.72], [-0.86, 4.05, 44.71], [-3.69, 5.05, 44.7], [-6.55, 2.01, 44.68], [-4.47, 3.09, 44.67], [-1.67, 2.15, 44.58], [-2.04, 5.02, 43.33], [-4.82, 6.06, 43.27], [-5.62, 4.12, 43.17], [-8.36, 1.2, 43.03], [-5.76, 0.25, 42.98], [-2.94, 3.14, 43.13], [-3.76, 1.13, 42.71], [-6.48, 2.22, 42.6], [-4.06, 4.07, 41.46], [-1.32, 2.98, 41.55], [-2.0, 4.95, 41.15], [-4.76, 2.07, 41.1], [-7.87, 3.05, 41.08], [-5.06, 5.92, 41.04], [-8.6, 1.02, 40.86], [-5.75, 0.21, 40.75], [-6.18, 2.96, 39.71], [-3.31, 2.19, 39.54], [-4.05, 0.2, 39.36], [-1.24, 3.01, 39.33], [-4.34, 4.06, 39.27], [-7.11, 1.08, 39.23], [-2.27, 4.89, 39.07], [-4.99, -1.7, 38.88], [-8.14, 2.14, 37.72], [-5.39, 1.04, 37.82], [-6.07, 3.06, 37.54], [-3.23, 5.91, 37.45], [-0.78, 4.97, 37.45], [-3.54, 2.03, 37.33], [-1.48, 2.95, 37.16], [-4.2, 4.04, 37.06], [-4.63, -0.93, 36.01], [-7.35, 0.24, 35.86], [-2.52, 4.03, 35.69], [-5.31, 1.09, 35.67], [-8.4, 2.12, 35.59], [-5.62, 4.95, 35.6], [-6.31, 2.96, 35.31], [-3.46, 2.13, 35.18], [-1.01, 4.02, 34.06], [-3.89, 4.84, 34.17], [-4.58, -0.92, 33.79], [-7.37, 3.98, 33.72], [-4.78, 2.92, 33.64], [-2.01, 5.87, 33.72], [-5.59, 0.99, 33.44], [-8.33, 2.12, 33.37], [-3.11, 2.85, 32.22], [-5.81, 4.05, 32.23], [-6.66, 2.19, 32.03], [-3.67, 4.87, 32.04], [-1.27, 4.02, 31.97], [-4.07, 0.89, 31.88], [-4.8, -1.09, 31.68], [-7.47, 0.17, 31.6], [-0.02, 6.02, 45.13], [-2.82, -0.72, 45.16], [-9.38, 2.97, 44.72], [-6.44, -1.75, 44.71], [-9.28, -0.76, 44.7], [-0.96, 0.08, 44.68], [-10.05, -2.71, 44.67], [-7.26, 4.09, 44.58], [-7.63, -0.79, 43.33], [-10.41, 0.26, 43.27], [-0.03, 2.18, 43.17], [-2.77, -0.73, 43.03], [-0.17, 6.06, 42.98], [-8.53, -2.67, 43.13], [-9.35, 3.07, 42.71], [-0.89, 0.28, 42.6], [-9.65, -1.73, 41.46], [-6.91, 4.91, 41.55], [-7.59, -0.86, 41.15], [-10.35, 4.0, 41.1], [-2.28, 1.11, 41.08], [-10.65, 0.11, 41.04], [-3.02, -0.91, 40.86], [-0.16, 6.02, 40.75], [-0.59, 1.02, 39.71], [-8.9, 4.13, 39.54], [-9.64, 2.13, 39.36], [-6.83, 4.94, 39.33], [-9.93, -1.75, 39.27], [-1.52, 6.89, 39.23], [-7.85, -0.92, 39.07], [-10.58, 0.24, 38.88], [-2.55, 0.2, 37.72], [-10.98, 2.98, 37.82], [-0.48, 1.13, 37.54], [-8.82, 0.1, 37.45], [-6.37, -0.84, 37.45], [-9.12, 3.97, 37.33], [-7.06, 4.88, 37.16], [-9.79, -1.76, 37.06], [-10.22, 1.01, 36.01], [-1.75, 6.04, 35.88], [-8.12, -1.76, 35.67], [-10.88, 3.04, 35.66], [-2.81, 0.17, 35.6], [-0.02, 3.01, 35.59], [-0.71, 1.01, 35.33], [-9.06, 4.1, 35.17], [-6.62, -1.75, 34.05], [-9.47, -0.94, 34.12], [-10.16, 1.03, 33.79], [-1.75, 1.98, 33.71], [-10.38, -2.82, 33.58], [-7.59, 0.08, 33.64], [-11.15, 2.94, 33.48], [-2.74, 0.13, 33.4], [-8.74, -2.83, 32.16], [-0.36, 2.07, 32.09], [-1.07, 0.04, 31.98], [-9.3, -0.73, 31.9], [-6.78, -1.78, 31.96], [-9.69, 3.01, 31.93], [-10.46, 1.0, 31.72], [-1.95, 5.93, 31.66]], "relaxed_positions_A": [[-8.94, 2.58, 6.68], [-8.94, 0.0, 7.36], [-6.7, 1.29, 8.35], [-8.94, 0.0, 10.13], [-6.7, 1.29, 11.07], [-8.94, 2.58, 11.96], [-6.71, 1.29, 13.79], [-8.94, 2.58, 14.7], [-8.94, 0.0, 15.61], [-8.94, 2.58, 17.44], [-8.94, 0.0, 18.35], [-6.71, 1.29, 19.26], [-8.94, 0.0, 21.09], [-6.71, 1.29, 22.0], [-8.94, 2.58, 22.91], [-6.71, 1.29, 24.74], [-8.95, 2.56, 25.68], [-9.0, -0.02, 26.49], [-8.83, 2.52, 28.47], [-9.02, -0.16, 29.17], [-6.61, 0.77, 29.86], [-4.47, 2.58, 6.68], [-4.47, 0.0, 7.36], [-2.23, 1.29, 8.35], [-4.47, 0.0, 10.13], [-2.23, 1.29, 11.07], [-4.47, 2.58, 11.96], [-2.24, 1.29, 13.79], [-4.47, 2.58, 14.7], [-4.47, 0.0, 15.61], [-4.47, 2.58, 17.44], [-4.47, 0.0, 18.35], [-2.24, 1.29, 19.26], [-4.47, 0.0, 21.09], [-2.24, 1.29, 22.0], [-4.47, 2.58, 22.91], [-2.24, 1.29, 24.74], [-4.45, 2.61, 25.63], [-4.49, 0.09, 26.7], [-4.4, 2.81, 28.39], [-4.1, 0.45, 29.33], [-2.04, 1.88, 30.37], [-6.71, -1.29, 6.68], [-6.71, 3.87, 7.36], [-4.47, 5.16, 8.35], [-6.7, 3.87, 10.13], [-4.47, 5.16, 11.07], [-6.71, -1.29, 11.96], [-4.47, 5.16, 13.79], [-6.71, -1.29, 14.7], [-6.71, 3.87, 15.61], [-6.71, -1.29, 17.44], [-6.71, 3.87, 18.35], [-4.47, 5.16, 19.26], [-6.71, 3.87, 21.09], [-4.47, 5.16, 22.0], [-6.71, -1.29, 22.91], [-4.47, 5.16, 24.74], [-6.68, -1.31, 25.61], [-6.69, 3.75, 26.56], [-7.04, -1.56, 28.16], [-6.65, 3.73, 29.49], [-4.69, 5.71, 29.75], [-11.18, -1.29, 6.68], [-11.18, -3.87, 7.36], [-8.94, -2.58, 8.35], [-11.17, -3.87, 10.13], [-8.94, -2.58, 11.07], [0.0, 2.58, 11.96], [-8.94, -2.58, 13.79], [0.0, 2.58, 14.7], [0.0, 0.0, 15.61], [0.0, 2.58, 17.44], [0.0, 0.0, 18.35], [-8.94, -2.58, 19.26], [0.0, 0.0, 21.09], [-8.94, -2.58, 22.0], [0.0, 2.58, 22.91], [-8.94, -2.58, 24.74], [-0.03, 2.55, 25.63], [-11.14, 3.84, 26.59], [-11.17, -1.32, 28.31], [-11.13, -3.79, 29.64], [-8.84, -2.69, 30.08], [-2.23, 6.45, 6.68], [-2.23, 3.87, 7.36], [-11.17, 1.29, 8.35], [-2.23, 3.87, 10.13], [-11.17, 1.29, 11.07], [-2.24, 6.45, 11.96], [0.0, 5.16, 13.79], [-2.24, 6.45, 14.7], [-2.24, 3.87, 15.61], [-2.24, 6.45, 17.44], [-2.24, 3.87, 18.35], [0.0, 5.16, 19.26], [-2.24, 3.87, 21.09], [0.0, 5.16, 22.0], [-2.24, 6.45, 22.91], [0.0, 5.16, 24.74], [-2.23, 6.5, 25.68], [-2.22, 3.95, 26.58], [-2.12, 6.7, 28.45], [-2.29, 4.22, 29.35], [-11.1, 1.37, 29.92], [-5.61, 0.24, 45.24], [-8.41, 1.24, 45.26], [-3.8, 1.06, 44.83], [-0.86, 4.08, 44.82], [-3.7, 5.08, 44.81], [-6.55, 2.04, 44.79], [-4.47, 3.12, 44.78], [-1.68, 2.18, 44.69], [-2.05, 5.04, 43.43], [-4.82, 6.09, 43.38], [-5.62, 4.14, 43.28], [-8.36, 1.23, 43.14], [-5.76, 0.28, 43.09], [-2.94, 3.16, 43.24], [-3.76, 1.15, 42.82], [-6.48, 2.24, 42.71], [-4.07, 4.1, 41.57], [-1.33, 3.0, 41.66], [-2.01, 4.97, 41.26], [-4.76, 2.09, 41.21], [-7.87, 3.07, 41.19], [-5.07, 5.94, 41.15], [-8.61, 1.05, 40.97], [-5.76, 0.23, 40.86], [-6.18, 2.98, 39.82], [-3.32, 2.22, 39.65], [-4.06, 0.22, 39.47], [-1.25, 3.03, 39.44], [-4.35, 4.08, 39.38], [-7.11, 1.11, 39.34], [-2.27, 4.91, 39.18], [-4.99, -1.67, 38.99], [-8.14, 2.16, 37.83], [-5.39, 1.07, 37.93], [-6.07, 3.09, 37.65], [-3.23, 5.93, 37.56], [-0.78, 5.0, 37.56], [-3.54, 2.06, 37.44], [-1.48, 2.97, 37.27], [-4.21, 4.07, 37.17], [-4.62, -0.91, 36.08], [-7.35, 0.24, 35.97], [-2.52, 4.05, 35.8], [-5.3, 1.11, 35.75], [-8.41, 2.12, 35.68], [-5.62, 4.99, 35.7], [-6.3, 2.98, 35.37], [-3.44, 2.14, 35.3], [-1.03, 4.0, 34.16], [-3.89, 4.83, 34.24], [-4.59, -0.95, 33.84], [-7.42, 3.96, 33.8], [-4.68, 2.86, 33.64], [-2.04, 5.87, 33.81], [-5.57, 0.98, 33.55], [-8.33, 2.09, 33.49], [-3.05, 2.8, 32.25], [-5.79, 4.04, 32.4], [-6.65, 2.17, 32.15], [-3.64, 4.88, 32.13], [-1.21, 4.0, 32.08], [-4.04, 0.89, 31.96], [-4.77, -1.14, 31.74], [-7.45, 0.17, 31.71], [-0.03, 6.05, 45.24], [-2.82, -0.69, 45.26], [-9.39, 3.0, 44.83], [-6.45, -1.73, 44.82], [-9.28, -0.73, 44.81], [-0.96, 0.1, 44.79], [-10.06, -2.69, 44.78], [-7.26, 4.11, 44.69], [-7.64, -0.77, 43.43], [-10.41, 0.28, 43.38], [-0.03, 2.21, 43.28], [-2.78, -0.71, 43.14], [-0.17, 6.08, 43.09], [-8.53, -2.65, 43.24], [-9.35, 3.09, 42.82], [-0.89, 0.31, 42.71], [-9.65, -1.71, 41.57], [-6.91, 4.94, 41.66], [-7.59, -0.83, 41.26], [-10.35, 4.03, 41.21], [-2.28, 1.14, 41.19], [-10.65, 0.13, 41.15], [-3.02, -0.89, 40.97], [-0.17, 6.04, 40.86], [-0.6, 1.05, 39.82], [-8.9, 4.15, 39.65], [-9.65, 2.16, 39.47], [-6.83, 4.97, 39.44], [-9.93, -1.73, 39.38], [-1.53, 6.91, 39.34], [-7.86, -0.9, 39.18], [-10.58, 0.26, 38.99], [-2.56, 0.23, 37.83], [-10.98, 3.0, 37.93], [-0.48, 1.15, 37.65], [-8.82, 0.12, 37.56], [-6.37, -0.81, 37.56], [-9.13, 3.99, 37.44], [-7.07, 4.91, 37.27], [-9.79, -1.74, 37.17], [-10.22, 1.03, 36.1], [-1.75, 6.04, 35.98], [-8.13, -1.74, 35.79], [-10.86, 3.06, 35.76], [-2.82, 0.17, 35.7], [-0.03, 3.05, 35.71], [-0.69, 1.02, 35.42], [-9.05, 4.09, 35.28], [-6.64, -1.76, 34.16], [-9.48, -0.95, 34.21], [-10.18, 1.01, 33.84], [-1.78, 1.96, 33.81], [-10.34, -2.85, 33.63], [-7.63, 0.09, 33.76], [-11.11, 2.94, 33.57], [-2.73, 0.12, 33.52], [-8.72, -2.82, 32.2], [-0.34, 2.04, 32.22], [-1.06, 0.03, 32.08], [-9.28, -0.72, 32.01], [-6.72, -1.77, 32.12], [-9.61, 3.01, 32.04], [-10.4, 0.99, 31.79], [-1.9, 5.9, 31.77]], "largest_force_eV_per_A": 0.054}, "notes_on_the_results": {"warnings": ["The Fermi level has reached r²SCAN's own conduction band, whose carriers hold it back, so the barriers are less sure. The edges are read just behind the relaxed atoms.", "A negative barrier's size isn't reliable, since the edges were corrected after the charge had settled, and the k-mesh misses the band's extremum. It means that there is little or no barrier, and that the other is about the gap.", "In the joined cell, through much of the slab of MoN, some distances between neighbours have changed by about 0.3 Å beyond any strain, so it may no longer have the structure that is named."]}, "run_times": ["structure search with the learned potential PET-MAD and D3 (233 atoms): 305 s on 16 vCPUs (Intel Xeon).", "r²SCAN+rVV10 potentials and edges of a bulk crystal in our DFT code (3 atoms): 5 s on 16 vCPUs (AMD EPYC).", "HSE06 band edges of a bulk crystal in our DFT code (3 atoms): 7 s on 16 vCPUs (AMD EPYC).", "r²SCAN+rVV10 relaxation of a slab in our DFT code, 3 runs (105 to 233 atoms): 98 to 813 s each on 16 vCPUs (AMD EPYC).", "r²SCAN+rVV10 single point of a slab in our DFT code (233 atoms): 250 s on 60 vCPUs (AMD EPYC).", "r²SCAN+rVV10 single point of a slab in our DFT code, 2 runs (105 to 128 atoms): 93 to 95 s each on 16 vCPUs (AMD EPYC)."]}